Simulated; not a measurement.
{"formula": "Y2WIr3", "space_group": "P6_3/mmc", "property": "Bader charges", "method": {"name": "r²SCAN, with Bader's analysis of the density", "program": "our DFT code", "known_error": "In our tests on over 100 crystals, our DFT code's and VASP's mean charges of an element differed by 0.01 e in the median, and by about 0.3 e at most, in perchlorates, where our DFT code's match a calculation with all the electrons."}, "notes": ["A Bader charge is not an oxidation state: in a salt it's usually smaller, and in an alloy it also counts how the atoms share the space.", "Our own script averages the atoms' charges, and gives any maximum of the density on a bond between two like atoms of a non-metal or metalloid to those atoms.", "Electrons between the atoms, as in an electride, count as an atom's unless the density has a maximum there.", "The values leave out spin–orbit coupling."], "structure": {"cell": {"a": 5.54, "c": 8.252}, "sites": [["Y", "4f", "1/3", "2/3", 0.0635], ["W", "2a", 0, 0, 0], ["Ir", "6h", 0.8295, 0.659, 0.25]], "relaxed_in": "r²SCAN", "starting_structure": "a guess, made by putting other elements into another crystal's structure, and relaxing or resizing it with learned potentials"}, "values": {"mean_charges_e": {"Y": 1.68, "W": 0.56, "Ir": -1.31}, "mean_basin_volumes_Å3": {"Y": 14.0, "W": 16.8, "Ir": 21.6}}, "ground_state": {"method": "r²SCAN", "program": "our DFT code", "energy_above_hull_meV_per_atom": 0, "magnetic_order": "none"}, "run_times": {"this_property": ["Our DFT code, r²SCAN single point with Bader charges (12 atoms, 486 k-points): 37 s on 4 vCPUs (AMD EPYC)."]}}